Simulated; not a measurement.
{"material": "F-43m ZnSe(100) on Fm-3m KH(100)", "family": "junctions of semiconductors and insulators", "design": {"substrate": "KH", "film": "ZnSe", "fit": 1}, "method": "One abrupt interface between two stoichiometric slabs in vacuum, at 0 K, with the film strained to the substrate. Indices are on the axes of each space group's standard setting. Each crystal was relaxed beforehand in r²SCAN+rVV10 in VASP. The learned potential PET-MAD ranked its faces and endings, and with D3 chose the arrangement, and but for magnetic metals and some other magnets set the film's thinning and inner displacements and each slab's far face, which DFT holds as they are. r²SCAN+rVV10 in our DFT code (PAW, 480 eV, dipole correction) relaxed up to 6 Å on each side of the interface, and the same atoms of each slab alone, for up to three pairs of endings. The values are those of the pair with the highest work of separation less the cost of its two cuts, which is the potential's less what the bare slabs gain in DFT. Band edges are those of the unstrained bulk crystals in HSE06, plus any spin–orbit shift from r²SCAN in VASP, lined up by the atoms' potentials in each slab's middle, and followed to the interface along any field there.", "check_against_measurements": {"summary": "The valence offsets were compared with published measurements on 103 pairs, whatever face was measured, and the conduction offsets on 40, many of them derived from measured gaps. They were 0.91 and 0.93 eV off (root mean square). Half of the valence offsets were within 0.38 eV, but 19 missed by over 1 eV, and the worst by 3.9 eV. Sorted afterwards, those with a face that is said to be made neutral by a partly filled plane, or with a warning of a field, did no better than predicting no change, and those with a gap of over 6 eV were about 1.2 eV off. The work and the dipole are unchecked. About a fifth of the library was added after this comparison: most of its magnets, ordered alloys and semimetals, every crystal of over 24 atoms, and those with Pr, Nd or a noble gas.", "properties": {"valence offset": {"bar": "missed, with a mean error in a change of 0.92 eV, against a bar of 0.35 and 1.76 for predicting no change", "least_change_taken_as_resolved": "0.95 eV"}, "conduction offset": {"bar": "missed, with a mean error in a change of 0.70 eV, against a bar of 0.35 and 1.42 for predicting no change", "least_change_taken_as_resolved": "0.95 eV"}}}, "known_limit": "Our DFT code often warns that a k-mesh, which is shifted off Γ, lacks the crystal's symmetry. For 107 bulk crystals with that warning, the HSE06 gaps were within 0.1 eV of VASP's. Its effect on the slabs is untested.", "warnings": ["Nothing tests how far the two crystals would react in time, or whether this interface could be grown. Other faces, endings or oxygen contents can give very different values."], "caution": "Some of these results are doubtful; see the notes after them.", "substrate": {"formula": "KH", "space_group": "Fm-3m", "lattice_lengths_A": [5.623, 5.623, 5.623], "face": "(100)", "cells_in_the_ending": 1, "outer_planes_before_relaxing": "KH, KH at 2.8 Å", "on_the_relaxed_bare_face": "each element's outermost atom lies at a depth of 0.0 Å for K and 0.0 Å for H", "hse06_gap_eV": 4.51, "r2scan_rvv10_gap_without_spin_orbit_coupling_eV": 3.82, "spin_orbit_coupling_included": false, "bare_ionisation_energy_eV": 4.44, "bare_electron_affinity_eV": -0.06}, "film": {"formula": "ZnSe", "space_group": "F-43m", "lattice_lengths_A": [5.645, 5.645, 5.645], "face": "(100)", "cells_in_the_ending": 2, "outer_planes_before_relaxing": "Zn, Se₂ at 1.4 Å, Zn₂ at 2.8 Å", "on_the_relaxed_bare_face": "each element's outermost atom lies at a depth of 0.0 Å for Zn and 0.1 Å for Se", "note": "The lattice lengths are the unstrained crystal's, and the bare levels the strained film's.", "hse06_gap_eV": 2.34, "r2scan_rvv10_gap_without_spin_orbit_coupling_eV": 1.87, "spin_orbit_coupling_included": true, "bare_ionisation_energy_eV": 5.84, "bare_electron_affinity_eV": 3.5}, "fit": "2 cells of ZnSe(100) on 2 of KH(100), with [001] along [001], in 31.6 Å² and 56 atoms; the film is strained by −0.4% and −0.4% in the plane and +0.5% along its normal", "values": {"valence_offset_eV": 1.16, "conduction_offset_eV": -1.0, "work_of_separation_J_per_m2": 0.79, "shortest_distance_across_A": 1.69, "interface_dipole_eV": 2.56, "alignment": "straddling (type I), with the lower conduction edge in ZnSe and the higher valence edge in ZnSe"}, "standard_errors": {}, "definitions": {"valence_offset_eV": "The film's valence edge less the substrate's.", "conduction_offset_eV": "The film's conduction edge less the substrate's.", "work_of_separation_J_per_m2": "The energy to part the interface into two relaxed slabs, with the film still strained.", "shortest_distance_across_A": "The shortest distance between an atom of the substrate and one of the film.", "interface_dipole_eV": "How far joining raises the film's levels against the substrate's, from where a common vacuum level puts them."}, "search": ["the learned potential PET-MAD, with D3's dispersion, relaxed 32 placings of 2 pairs of endings, and has a work of separation of 0.85 J/m² for this one", "KH ends, before relaxing and in one cell of its face, in KH, KH at 2.8 Å", "ZnSe(100) is made neutral by a partly filled outer plane, and ends, before relaxing and in 2 cells of its face, in Zn, Se₂ at 1.4 Å, Zn₂ at 2.8 Å"], "other_endings": ["in the same DFT with ZnSe ending in Se, Zn₂ at 1.4 Å, Se₂ at 2.8 Å, which ranks 0.90 J/m² behind: valence offset −2.12 eV, conduction offset −4.28 eV, dipole +0.68 eV and work of separation 0.18 J/m², with a bare ionisation energy of 7.24 eV for ZnSe and Se–K nearest across (its joined cell's furthest atom, of Zn, moved 0.51 Å; less sure, for charge in r²SCAN's own bands)"], "bonding": "shortest distance across 1.69 Å (Zn–H, the film's atom first); contacts within 1.17 times their covalent radii and 0.7 Å of both atoms' shortest: Zn–H 3.2 per nm² at 1.69 Å, Se–K 12.6 per nm² at 3.41–3.44 Å", "structure": {"cell_A": [[3.976, 3.976, 0.0], [-3.976, 3.976, 0.0], [0.0, 0.0, 50.4]], "symbols": "K H K H K H K H K H K H K H K H K H K H K H K H K H K H Zn Se Se Zn Zn Se Se Zn Zn Se Se Zn Zn Se Se Zn Zn Se Se Zn Zn Se Se Zn Zn Se Se Zn", "substrate_atoms": 28, "positions_from_the_learned_potential_A": [[3.98, 3.98, 6.69], [1.98, 1.99, 6.74], [-1.98, 5.97, 9.51], [-0.0, 3.98, 9.5], [0.0, 0.0, 12.31], [1.99, 1.99, 12.31], [1.99, 1.99, 15.13], [-0.0, 3.98, 15.13], [0.0, 0.0, 17.94], [1.99, 1.99, 17.94], [-1.97, 5.98, 20.68], [0.02, 0.02, 20.75], [0.03, 0.07, 23.7], [2.02, 2.04, 23.21], [-0.0, 3.98, 6.69], [1.98, 5.96, 6.74], [-1.98, 2.0, 9.51], [-0.0, 0.0, 9.5], [0.0, 3.98, 12.31], [-1.99, 1.99, 12.31], [-1.99, 1.99, 15.13], [3.98, 3.98, 15.13], [0.0, 3.98, 17.94], [-1.99, 1.99, 17.94], [-1.97, 2.01, 20.73], [0.01, 4.0, 20.75], [0.03, 4.04, 23.7], [-1.95, 2.04, 23.95], [0.04, 4.07, 43.71], [0.05, 6.31, 43.58], [0.05, 1.84, 43.58], [2.04, 2.08, 42.11], [-1.94, 2.08, 42.11], [2.03, 4.07, 40.68], [-1.93, 4.07, 40.68], [0.05, 4.07, 39.26], [0.05, 0.09, 39.26], [0.05, 6.06, 37.84], [0.05, 2.08, 37.84], [2.04, 2.08, 36.42], [-1.94, 2.08, 36.42], [2.04, 4.07, 35.01], [-1.94, 4.07, 35.01], [0.05, 4.07, 33.59], [0.05, 0.09, 33.59], [0.05, 6.06, 32.17], [0.05, 2.08, 32.17], [2.04, 2.08, 30.75], [-1.94, 2.08, 30.76], [2.04, 4.07, 29.34], [-1.94, 4.06, 29.34], [0.05, 4.07, 27.93], [0.05, 0.09, 27.93], [-0.14, 6.06, 26.48], [0.22, 2.08, 26.48], [-1.95, 2.06, 25.62]], "relaxed_positions_A": [[3.98, 3.98, 6.69], [1.98, 1.99, 6.74], [-1.98, 5.97, 9.51], [-0.0, 3.98, 9.5], [0.0, 0.0, 12.31], [1.99, 1.99, 12.31], [1.99, 1.99, 15.13], [0.0, 3.98, 15.13], [0.0, 0.0, 17.94], [1.99, 1.99, 17.94], [-1.97, 5.98, 20.68], [0.02, 0.02, 20.76], [0.03, 0.06, 23.7], [2.02, 2.04, 23.22], [-0.0, 3.98, 6.69], [1.98, 5.96, 6.74], [-1.98, 2.0, 9.51], [-0.0, 0.0, 9.5], [0.0, 3.98, 12.31], [-1.99, 1.99, 12.31], [-1.99, 1.99, 15.13], [3.98, 3.98, 15.13], [0.0, 3.98, 17.94], [-1.99, 1.99, 17.94], [-1.97, 2.01, 20.73], [0.01, 4.0, 20.76], [0.03, 4.04, 23.7], [-1.95, 2.04, 23.94], [0.04, 4.07, 43.72], [0.04, 6.3, 43.6], [0.05, 1.83, 43.6], [2.04, 2.08, 42.13], [-1.94, 2.08, 42.13], [2.02, 4.07, 40.7], [-1.93, 4.06, 40.69], [0.05, 4.07, 39.28], [0.05, 0.09, 39.28], [0.05, 6.05, 37.86], [0.05, 2.08, 37.86], [2.03, 2.08, 36.44], [-1.94, 2.08, 36.44], [2.03, 4.07, 35.02], [-1.94, 4.07, 35.02], [0.05, 4.07, 33.6], [0.05, 0.09, 33.6], [0.05, 6.05, 32.19], [0.05, 2.08, 32.19], [2.03, 2.08, 30.77], [-1.94, 2.08, 30.77], [2.03, 4.07, 29.36], [-1.94, 4.06, 29.36], [0.04, 4.06, 27.95], [0.05, 0.09, 27.95], [-0.14, 6.05, 26.49], [0.22, 2.07, 26.49], [-1.95, 2.06, 25.63]], "largest_force_eV_per_A": 0.01}, "notes_on_the_results": {"warnings": ["ZnSe's bare levels, and so the dipole, are those of its partly filled plane, and may be far from a real surface's. So may the line-up, where the crystals hardly bond.", "Alone, the slab of ZnSe has rearranged, moving an atom of Zn by 1.2 Å. Its bare levels are that slab's, and the work is measured against it."]}, "run_times": ["structure search with the learned potential PET-MAD and D3 (56 atoms): 104 s on 16 vCPUs (AMD EPYC).", "r²SCAN+rVV10 potentials and edges of a bulk crystal in our DFT code, 2 runs (2 atoms): 5 to 6 s each on 16 vCPUs (Intel Xeon).", "HSE06 band edges of a bulk crystal in our DFT code, 2 runs (2 atoms): 4 to 6 s each on 16 vCPUs (AMD EPYC).", "r²SCAN+rVV10 relaxation of a slab in our DFT code, 5 runs (28 to 56 atoms): 22 to 182 s each on 16 vCPUs (Intel Xeon).", "r²SCAN+rVV10 single point of a slab in our DFT code, 5 runs (28 to 56 atoms): 12 to 60 s each on 16 vCPUs (Intel Xeon)."]}